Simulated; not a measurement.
{"formula": "BeS", "space_group": "P6_3mc", "property": "dielectric response", "method": {"name": "r²SCAN perturbation theory, at 0 K", "program": "dft", "known_error": "In our tests against measurements, in r²SCAN, electronic permittivities of main-group and closed-shell compounds were typically 4% too high (65 crystals), and static ones under 20 were 4% off (85, mostly measured at room temperature)."}, "notes": ["The indices and the reflectance, at normal incidence, hold well below the gap and above the vibrations, and the polarisability is by Clausius and Mossotti's relation. A single permittivity is a mean over directions, and the single index and the reflectance follow from the mean electronic permittivity. The principal indices are listed lowest first, and the birefringence is their spread.", "Tensors have x along a and y in the plane of a and b, and a Born tensor is that of the atom at its site's listed position, with a row for each direction of the field. An element's sites are numbered in the structure's order.", "The listed frequencies are harmonic, at Γ and transverse, with each degenerate set given once. Stability away from Γ wasn't calculated.", "The static permittivity is for a cell that keeps its shape, so it leaves out any part from a piezoelectric strain.", "The remaining notes are on the crystal's structure and ground state.", "The gap in r²SCAN is typically 20 to 30% too narrow, by our tests."], "values": {"static_permittivity": 7.06, "electronic_permittivity": 4.95, "ionic_permittivity": 2.11, "refractive_index": 2.22, "principal_refractive_indices": [2.222, 2.222, 2.227], "birefringence": 0.004, "reflectance_below_the_gap": 0.144, "electronic_polarisability_Å3_per_formula_unit": 3.91, "static_permittivity_tensor": [[7.04, 0, 0], [0, 7.04, 0], [0, 0, 7.1]], "electronic_permittivity_tensor": [[4.94, 0, 0], [0, 4.94, 0], [0, 0, 4.96]], "born_charges_e": [{"site": "Be1", "mean": 1.67}, {"site": "Be2", "mean": 1.67}, {"site": "Be3", "mean": 1.67}, {"site": "Be4", "mean": 1.67}, {"site": "Be5", "mean": 1.65, "tensor": [[1.63, 0, 0], [0, 1.63, 0], [0, 0, 1.69]]}, {"site": "Be6", "mean": 1.67}, {"site": "Be7", "mean": 1.65, "tensor": [[1.65, 0, 0], [0, 1.65, 0], [0, 0, 1.66]]}, {"site": "S1", "mean": -1.67}, {"site": "S2", "mean": -1.67}, {"site": "S3", "mean": -1.67}, {"site": "S4", "mean": -1.66, "tensor": [[-1.65, 0, 0], [0, -1.65, 0], [0, 0, -1.67]]}, {"site": "S5", "mean": -1.66}, {"site": "S6", "mean": -1.67}, {"site": "S7", "mean": -1.66, "tensor": [[-1.64, 0, 0], [0, -1.64, 0], [0, 0, -1.69]]}], "infrared_active_frequencies_cm-1": [81, 82, 139, 140, 157, 158, 166, 167, 288, 289, 367, 368, 538, 543, 547, 548, 557, 558, 563, 564, 618, 621, 642, 644, 664, 665], "permittivity_that_each_adds": [0.0, 0.0, 0.0, 0.0, 0.0, 0.0, 0.0, 0.0, 0.0, 0.0, 0.0, 0.0, 0.0, 0.0, 0.0, 0.0, 0.0, 0.0, 0.71, 1.4, 0.0, 0.0, 0.0, 0.0, 0.0, 0.0], "other_optical_frequencies_cm-1": [42, 43, 80, 81, 114, 115, 156, 157, 170, 227, 229, 335, 337, 378, 538, 544, 545, 552, 553, 562, 562, 615, 629, 631, 654, 656, 671, 672], "highest_polar_longitudinal_frequency_cm-1": 673}, "structure": {"cell": {"a": 3.442, "c": 39.393}, "sites": [["Be", "2a", 0, 0, 0], ["Be", "2a", 0, 0, 0.2141], ["Be", "2b", "1/3", "2/3", 0.0714], ["Be", "2b", "1/3", "2/3", 0.2855], ["Be", "2b", "1/3", "2/3", 0.4286], ["Be", "2b", "1/3", "2/3", 0.6428], ["Be", "2b", "1/3", "2/3", 0.857], ["S", "2a", 0, 0, 0.0535], ["S", "2a", 0, 0, 0.2677], ["S", "2b", "1/3", "2/3", 0.1249], ["S", "2b", "1/3", "2/3", 0.339], ["S", "2b", "1/3", "2/3", 0.4821], ["S", "2b", "1/3", "2/3", 0.6963], ["S", "2b", "1/3", "2/3", 0.9107]], "relaxed_in": "r²SCAN", "starting_structure": "a guess, made by putting other elements into another crystal's structure, and relaxing or resizing it with learned potentials"}, "ground_state": {"method": "r²SCAN", "program": "dft", "energy_above_hull_meV_per_atom": 0, "magnetic_order": "none"}, "notes_on_the_results": {"notes": ["Of the 2.11 that the ions add to the mean permittivity, 1.40 comes from the vibration at 564 cm⁻¹ (kinetic energy 78% Be and 22% S) and 0.71 from that at 563 cm⁻¹ (78% Be and 22% S). The polar vibrations' mean frequency, weighted by what each adds and taken over inverse squares, is 564 cm⁻¹.", "The lowest optical vibration's kinetic energy is 78% S and 22% Be, and the highest one's 79% Be and 21% S."]}, "run_times": {"this_property": ["r²SCAN DFPT Γ-point phonons, permittivity and Born charges with their ground state (28 atoms, 49 k-points, further k-points of its own for the field's response): 84 s on 16 vCPUs (AMD EPYC)."]}}